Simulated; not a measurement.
{"property": "nucleation of a metal on a surface: a small cluster, flat against heaped", "metal": "Sn", "atoms": 2, "substrate": "Rh(111)", "series": ["Sn clusters on Rh(111), by the number of atoms", "Clusters of 2 atoms on Rh(111), by the metal", "Clusters of 2 Sn atoms, by the substrate"], "slab": "The slab was cut from the bulk crystal, and its lowest 32 atoms are held. Its cell has 64 atoms.", "method": "Plane-wave PAW DFT, with a dipole correction, a 3×3 k-mesh and 0.15 eV of Gaussian smearing, from which the energies are extrapolated to none. PBEsol (cutoff 420 eV) chose the structures. r²SCAN+rVV10 (450 eV) and RPBE (420 eV) relaxed those again wherever they give a value, with no wider search. Each of these has its own lattice constant. In the DFT code each final energy had a search for lower electronic states with collinear spins, which doesn't try every magnetic order. There is no spin–orbit, zero-point or thermal term, and no vibrations were calculated. The free atom is in each method's lowest state, which needn't be the real atom's.", "search": "The learned potentials PET-MAD-S v1.6.0 and PET-OMat-S v1.0.0 (with D3) relaxed 200 random, grown and altered starts, and any that split or came within 4.3 Å of its periodic image was dropped. PBEsol at 420 eV on a 2×2 k-mesh shifted off Γ began to relax 8 of their low structures, and went on with 5, of which 2 had the full settings. A potential also chose some of the relaxations' steps, but every structure here ends on DFT's own forces (at most 0.06 eV/Å, or 0.08 in the other relaxed methods).", "definitions": "A cluster is heaped if an atom sits on top of others, or stands over 1.2 Å above one and clearly further from the slab, so an upright one counts. Any other is called flat, and can be tilted, puckered or even three-dimensional. Either may be a saddle. One under which a bond of the slab has parted counts apart, as reacted. Reactions, alloying and defects weren't searched for. But for their difference, the energies are of the lower of flat and heaped, and a positive binding is a gain.", "known_errors": "This method missed our own marks against measurements. In r²SCAN+rVV10, dimers' binding on metals had a median error of 47% (0.09 eV; always guessing the measured median gives 34%), too strong in 6 of 14, with the right sign in 10 of 11 changes over 0.1 eV. Lone atoms' binding, nearly all on metals, had a median error of 26% (0.53 eV; always guessing the measured median gives 15%), too strong in 21 of 26, with the right sign in 48 of 62 changes over 0.1 eV. Whether the flat cluster of six is the lower gave the observed wetting in 50 of 59 pairs, and wrongly said 'wets' in 9 and 'does not wet' in 0, while guessing that metals alone are wetted gets 50. No nitride, silica or passivated face was among these. A search of twice the effort from another seed, on 25 random pairs of this sort, ended over 0.1 eV lower for 8 of 129 structures and as much higher for 1 (by at most 1.2 eV, or 11% of that one's binding against free atoms). It found 6 forms that the first hadn't, and missed 3. With a denser mesh (and a metal one layer thicker) or a wider sheet, the binding per atom of 12 clusters of four against free atoms moved by at most 0.09 eV (2%). Heaped less flat moved by at most 0.11 eV (10% of its mean size), but for one case whose new search missed the lowest heap, by 2.0 eV.", "doubts": ["Some of these results are doubtful; see the notes after them."], "energies_eV": {"binding per atom, against lone adatoms": {"PBEsol": 0.06, "r²SCAN+rVV10": 0.05, "RPBE": 0.04}, "binding of the last atom, against a lone adatom": {"PBEsol": 0.12, "r²SCAN+rVV10": 0.11, "RPBE": 0.08}, "binding per atom, against free atoms": {"PBEsol": 5.08, "r²SCAN+rVV10": 4.98, "RPBE": 4.11}}, "agreement_on_the_sign": {"binding per atom, against lone adatoms": "too close to tell, as a value is within 0.04 eV of zero"}, "forms_not_found": {"heaped": "Of the heaped structures that PBEsol followed, 2 became flat."}, "structures_in_PBEsol": {"surface_cell_ang": [[10.69, 0.0], [5.35, 9.26]], "flat": {"shape": "a line", "raised_atoms": 0, "distances_between_neighbours_ang": [3.28], "each_atom's_nearest_in_the_slab_ang": ["Rh 2.63, Rh 2.63, Rh 2.69", "Rh 2.63, Rh 2.63, Rh 2.68"], "heights_over_the_clean_slab's_highest_atom_but_H_ang": [2.17, 2.19], "largest_move_of_a_slab_atom_but_H_ang": 0.06, "bader_charge_e": 1.0, "atoms'_Hirshfeld_moments_muB": [0.0, 0.0], "moment_of_the_cell_muB": 0.0, "work_function_eV": 4.81, "binding_within_the_cluster_lifted_off_and_frozen_eV": 2.24, "binding_of_that_frozen_cluster_to_the_slab_eV": 7.91, "distance_to_its_periodic_image_ang": 8.0, "atoms_from_its_middle_ang": ["Sn 0.00 1.64 -0.01", "Sn 0.00 -1.64 0.01"], "nearest_slab_atoms_ang": ["Rh 1.38 2.33 -2.14", "Rh -1.38 2.33 -2.14", "Rh -1.36 -2.33 -2.13", "Rh 1.37 -2.33 -2.13", "Rh 0.00 -0.02 -2.12"]}}, "lone_adatom": {"binding_against_the_free_atom_eV": {"PBEsol": 5.02, "r²SCAN+rVV10": 4.93, "RPBE": 4.07}, "in_PBEsol": {"each_atom's_nearest_in_the_slab_ang": ["Rh 2.62, Rh 2.63, Rh 2.63"], "heights_over_the_clean_slab's_highest_atom_but_H_ang": [2.12], "largest_move_of_a_slab_atom_but_H_ang": 0.07, "bader_charge_e": 0.56, "atoms'_Hirshfeld_moments_muB": [0.0], "moment_of_the_cell_muB": 0.0, "work_function_eV": 4.95}}, "free_atom's_unpaired_electrons": {"PBEsol": 2.0, "r²SCAN+rVV10": 2.0, "RPBE": 2.0}, "clean_slab_in_PBEsol": {"work_function_eV": 5.29}, "notes_on_the_results": {"doubts": ["The program questioned the state or energy of the free atom in PBEsol (fractionally_occupied_shell).", "The clean slab is magnetic in r²SCAN+rVV10, which may be an artefact, and the energies there include whatever of that magnetism the metal quenches."]}, "run_times": ["search for a cluster's structures on the learned potential PET-MAD-S v1.6.0, 2 runs (65 to 66 atoms): 146 to 210 s each on 8 vCPUs (AMD EPYC, Intel Xeon).", "search for a cluster's structures on the learned potential PET-OMat-S v1.0.0, 2 runs (65 to 66 atoms): 95 to 196 s each on 8 vCPUs (AMD EPYC).", "PBEsol points of a first look at a cluster (first steps chosen on PET-MAD-S v1.6.0, corrected to them), in the DFT code, 5 runs (65 to 66 atoms): 16 to 17 s each on one H100.", "PBEsol points of a first look at a cluster (first steps chosen on PET-OMat-S v1.0.0, corrected to them), in the DFT code, 7 runs (65 to 66 atoms): 15 to 26 s each on one H100.", "PBEsol points that relax a cluster (first steps chosen on PET-OMat-S v1.0.0, corrected to them), in the DFT code, 2 runs (66 atoms): 29 to 35 s each on one H100.", "PBEsol points that relax a cluster, with the search for lower states (first steps chosen on PET-MAD-S v1.6.0, corrected to them), in the DFT code, 3 runs (65 to 66 atoms): 27 to 42 s each on one H100.", "r²SCAN+rVV10 points that relax a cluster, with the search for lower states (first steps chosen on PET-MAD-S v1.6.0, corrected to them), in the DFT code, 2 runs (65 to 66 atoms): 40 to 44 s each on one H100.", "RPBE points that relax a cluster, with the search for lower states (first steps chosen on PET-MAD-S v1.6.0, corrected to them), in the DFT code, 2 runs (65 to 66 atoms): 28 to 31 s each on one H100.", "PBEsol single points of a cluster lifted off its slab, with the search for lower states, in the DFT code (2 atoms): 8 s on one H100.", "r²SCAN+rVV10 relaxation of a bulk metal in the DFT code (1 atoms): 9 s on 8 vCPUs (AMD EPYC).", "r²SCAN+rVV10 relaxation of a clean slab (64 atoms): 2,355 s on 16 vCPUs (Intel Xeon).", "PBEsol relaxation of a bulk metal in the DFT code (1 atoms): 8 s on 8 vCPUs (AMD EPYC).", "PBEsol relaxation of a clean slab, 2 runs (64 atoms): 54 to 600 s each on 16 vCPUs (AMD EPYC, Intel Xeon).", "test of whether clusters break a slab's bonds, on the learned potential PET-MAD-S v1.6.0 (68 atoms): 122 s on 4 vCPUs (AMD EPYC).", "test of whether clusters break a slab's bonds, on the learned potential PET-OMat-S v1.0.0 (68 atoms): 80 s on 4 vCPUs (AMD EPYC).", "PBEsol points that relax a cluster, with the search for lower states (first steps chosen on PET-OMat-S v1.0.0, corrected to them), in the DFT code (65 atoms): 26 s on one H100.", "RPBE relaxation of a bulk metal in the DFT code (1 atoms): 8 s on 8 vCPUs (AMD EPYC).", "RPBE relaxation of a clean slab, 2 runs (64 atoms): 99 to 563 s each on 16 vCPUs (Intel Xeon).", "PBEsol single point of a clean slab, with the search for lower states, in the DFT code (64 atoms): 215 s on 16 vCPUs (AMD EPYC).", "PBEsol states of a free atom in the DFT code (1 atoms): 70 s on 8 vCPUs (AMD EPYC).", "r²SCAN+rVV10 single point of a clean slab, with the search for lower states, in the DFT code (64 atoms): 660 s on 16 vCPUs (Intel Xeon).", "r²SCAN+rVV10 states of a free atom in the DFT code (1 atoms): 148 s on 8 vCPUs (AMD EPYC).", "RPBE single point of a clean slab, with the search for lower states, in the DFT code (64 atoms): 934 s on 16 vCPUs (Intel Xeon).", "RPBE states of a free atom in the DFT code (1 atoms): 39 s on 8 vCPUs (AMD EPYC)."]}